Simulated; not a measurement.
{"series": "Si at the Σ9 (114)[1-10] symmetric tilt boundary of bcc metals", "what_changes": "the host", "about": "These values are gathered from the members' own records, and the series may have further members that aren't given here. A pair of members is compared in the methods that have both. The methods disagree on it if two put it in opposite orders, each by more than any stated margin, and it's otherwise too close to tell if one is within that margin. Signs are counted likewise. A percentage is null where the mean size is within the margin. Agreement between methods doesn't show that they're right.", "quantities": [{"quantity": "segregation energy, in eV: the guest's lowest form at the boundary less its lowest in the bulk, so negative where it's bound", "methods_and_checks": ["r²SCAN relaxations, from a learned potential's search, with the other methods as single points on those structures, scaled to their own lattices. They're at 0 K, with one guest in a small periodic cell. In our tests on 14 cases in metals, twice the area moved the lowest segregation energy by 0.04 eV on average (6% of the mean size, and at most 0.20 eV), and the change in the work of separation by 0.05 eV on average (5% of the mean size, and at most 0.39 eV). Harder searches on other potentials found a form over 0.05 eV lower, in the bulk or at the boundary, in none of 40 random cases, and on the faces in 1 of 40. This sort missed its lab check, of segregation energies in metals. Differences between guests' enthalpies in one metal were off by 0.43 eV, or 139% of their measured size. The median of three of our higher-energy boundaries stood for a polycrystal. Ours is the lowest site's energy at 0 K, while a measurement is made hot, and averages over many sites."], "members": [{"member": "Mo", "r²SCAN": -1.32, "PBEsol": -1.2, "RPBE": -1.18}, {"member": "W", "r²SCAN": -1.72, "PBEsol": -1.56, "RPBE": -1.53}], "agreement": {"margin": 0.05, "all methods": {"on_each_member's_sign": {"agree": 2, "disagree": 0}, "on_each_pair's_order": {"agree": 1, "disagree": 0}}, "PBEsol against r²SCAN": {"on_each_member's_sign": {"agree": 2, "disagree": 0}, "on_each_pair's_order": {"agree": 1, "disagree": 0}, "mean_difference": 0.14, "mean_absolute_difference_as_percent_of_the_mean_size": 9.2, "mean_absolute_difference_in_changes_between_members_as_percent_of_their_mean_size": 10.0}, "RPBE against r²SCAN": {"on_each_member's_sign": {"agree": 2, "disagree": 0}, "on_each_pair's_order": {"agree": 1, "disagree": 0}, "mean_difference": 0.165, "mean_absolute_difference_as_percent_of_the_mean_size": 10.9, "mean_absolute_difference_in_changes_between_members_as_percent_of_their_mean_size": 12.5}}}, {"quantity": "change in the ideal work of separation, in eV for each guest, when the boundary is parted into two free faces, with the guest in its lowest form on or just under either face", "methods_and_checks": ["r²SCAN relaxations, from a learned potential's search, with the other methods as single points on those structures, scaled to their own lattices. They're at 0 K, with one guest in a small periodic cell. In our tests on 14 cases in metals, twice the area moved the lowest segregation energy by 0.04 eV on average (6% of the mean size, and at most 0.20 eV), and the change in the work of separation by 0.05 eV on average (5% of the mean size, and at most 0.39 eV). Harder searches on other potentials found a form over 0.05 eV lower, in the bulk or at the boundary, in none of 40 random cases, and on the faces in 1 of 40. This sort passed its lab check, of the sign of a guest's effect on cohesion in metals. Most of those measurements are loose, and the size of the change is unchecked."], "members": [{"member": "Mo", "r²SCAN": -0.47, "PBEsol": -0.43, "RPBE": -0.45}, {"member": "W", "r²SCAN": -1.15, "PBEsol": -1.01, "RPBE": -1.06}], "agreement": {"margin": 0.05, "all methods": {"on_each_member's_sign": {"agree": 2, "disagree": 0}, "on_each_pair's_order": {"agree": 1, "disagree": 0}}, "PBEsol against r²SCAN": {"on_each_member's_sign": {"agree": 2, "disagree": 0}, "on_each_pair's_order": {"agree": 1, "disagree": 0}, "mean_difference": 0.09, "mean_absolute_difference_as_percent_of_the_mean_size": 11.1, "mean_absolute_difference_in_changes_between_members_as_percent_of_their_mean_size": 14.7}, "RPBE against r²SCAN": {"on_each_member's_sign": {"agree": 2, "disagree": 0}, "on_each_pair's_order": {"agree": 1, "disagree": 0}, "mean_difference": 0.055, "mean_absolute_difference_as_percent_of_the_mean_size": 6.8, "mean_absolute_difference_in_changes_between_members_as_percent_of_their_mean_size": 10.3}}}]}